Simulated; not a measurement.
{"subject": "Diffusion of Si in place of Al, with one Al vacancy, along the coincidence interface of Al3Sc(111) with O-terminated α-quartz SiO2(0001)", "series": ["Vacancies, alone or with a guest, diffusing along the coincidence interface of Al3Sc(111) with O-terminated α-quartz SiO2(0001), in which the moving element changes", "Diffusion of Si in place of Al, with one Al vacancy, along interfaces of Al3Sc (L12), in which the liner or cap changes"], "method": "Plane-wave PAW r²SCAN, at a cutoff of 540 eV, with no spin–orbit coupling, zero-point energy, tunnelling or entropy. The periodic cell has 148 sites and one defect, 10.0 Å from its images. Its size is fixed, as are the atoms at its second interface, 15.5 Å away through the Al3Sc and 10.6 Å on the other side. The perfect crystal's cell has 108 sites, and meshes that are about as dense. A learned potential proposed the defect's forms and the hops between them, some of several atoms at once, from 4.5 Å into the Al3Sc, where heights are negative, to 1.0 Å beyond the interface. The guest wasn't tried on the sites of the SiO2 or inside that, where it may lie lower. An optimiser of ours then relaxed on r²SCAN's forces the forms that might be lowest, and the forms and saddles of the lowest routes, aiming at 0.03 eV/Å, on 4 k-points and with a Gaussian smearing of 0.25 eV. Those runs had no spin. It passed by those of the host's hops that the potential, corrected by the case's DFT results, put about 0.3 eV or more under their route's top. For some lesser hop it found only a path that stays under the route's top, and no saddle. Hops in which atoms pass from site to site in a ring round the cell, or that take an antisite about half its width from the rest of the defect, were left out. Each relaxed hop was traced from end to end, in steps that move no atom by more than about 1 Å, so a short one may have no points but its ends and its top. No frequencies were calculated. Each energy is a single point on 27 k-points, with a search for lower electronic states, extrapolated from a smearing of 0.15 eV. There the program solves a few k-points and interpolates to the rest, and the search's trials take a coarser mesh. The other methods are such single points on r²SCAN's deciding structures, on 27 k-points, scaled to their own volume of Al3Sc: PBEsol (510 eV, lengths × 0.9961) and RPBE (510 eV, lengths × 1.0128). Lengths, charges and moments are r²SCAN's. A route is a chain of hops that carries Si on without end, at least partly along the named direction, and its migration barrier is its highest point over that defect's lowest form. A guest and its vacancy or extra atom travel together, within about half the cell's width, so routes on which they part are left out. Of the host's atoms only Al was sent from site to site, so forms and routes with antisites weren't sought, though any that turned up count. They could raise or lower the barrier. Each migration barrier counts from the lowest state in its own cell, so where the interface binds the mover it can have a higher one than the crystal and still carry more.", "known_errors": "In random cases without a gap, a second search, twice as hard and on another potential, changed the easiest direction's value by 0.03 eV on average (2% of the mean value), and by over 0.1 eV in 4 of 32, and the other direction's by 0.02 eV on average (1% of the mean value), and by over 0.1 eV in 3 of 32. In tests, mostly of metals' grain boundaries, a new search in a cell of about twice the area changed the easiest direction's value by 0.15 eV on average (8% of the mean value), and by over 0.1 eV in 7 of 12, and the other direction's by 0.13 eV on average (6% of the mean value), and by over 0.1 eV in 3 of 11. One ordered boundary or interface at 0 K isn't a real one, which is more disordered and has many routes. ", "lab_check": "This sort missed its lab check, of activation energies along wires' interfaces. Differences between liners or caps were off by 0.39 eV, or 128% of their measured size. Real liners and caps are often amorphous, and ours are crystals.", "clean_interface": {"method": "r²SCAN", "surface_cells_of_wire_and_partner": [3, 4], "angle_between_their_shortest_lattice_vectors_deg": 30.0, "wire_strain_percent": 0, "partner_principal_strains_percent": [1.7, 1.7], "wire_thickness_A": 15.5, "partner_thickness_A": 10.6, "wire_atoms_in_a_full_layer": 12, "wire_atoms_added_at_the_interface": 8, "wires_outer_layers": [{"atoms": 8, "spacing_from_the_partners_first_layer_A": 1.27}], "pairs_across_the_interface": {"Al-O": {"shortest_A": 1.75, "within_2.24_A": {"pairs_per_nm2": 10.4, "mean_A": 1.86}}, "Al-Si": {"shortest_A": 2.98}, "Sc-O": {"shortest_A": 2.05, "within_2.83_A": {"pairs_per_nm2": 6.9, "mean_A": 2.21}}, "Sc-Si": {"shortest_A": 3.06, "within_3.37_A": {"pairs_per_nm2": 2.3, "mean_A": 3.07}}}, "work_of_parting_one_layer_within_the_wire_J_m2": 2.08, "partner": "Every layer of it has distorted, by 0.23 to 0.9 Å.", "found_by": "learned potentials' searches over translations and the number of the wire's formula units, with the lowest forms relaxed in r²SCAN. The orientation and termination were chosen, and the interface was kept sharp."}, "in_the_perfect_crystal": [{"defect": "Si in place of Al, with one Al vacancy", "searched": {"PET-MAD": {"starts": 30, "forms": 9, "paths": 23}, "r²SCAN": {"forms": 5, "paths": 4, "further_tops_looked_at": 4}}, "forms": [{"form": "A", "Si": {"neighbours_A": {"Sc": [2.81, 2.81, 2.84, 2.84], "Al": [2.87, 2.87, 2.9, 2.9, 2.9, 2.91, 2.92]}, "next_atom_beyond_those_A": 4.06, "Voronoi_volume_A3": 18.0, "from_the_nearest_Al_site_A": 0.01, "Bader_charge_e": -1.59}, "emptiest_Al_site_before_it_was_emptied": {"neighbours_A": {"Sc": [2.89, 2.89, 2.89, 2.89], "Al": [2.89, 2.89, 2.89, 2.89, 2.89, 2.89, 2.89, 2.89]}, "next_atom_beyond_those_A": 4.09, "Voronoi_volume_A3": 17.1}, "nearest_atom_to_that_site_now_A": 2.85, "Si_to_that_A": 2.88, "over_the_lowest_form_eV": {"r²SCAN": 0.0}}, {"form": "B", "Si": {"neighbours_A": {"Sc": [2.8, 2.81, 2.83, 2.84], "Al": [2.9, 2.9, 2.9, 2.9, 2.91, 2.91, 2.91, 2.91]}, "next_atom_beyond_those_A": 4.07, "Voronoi_volume_A3": 16.8, "from_the_nearest_Al_site_A": 0.01, "Bader_charge_e": -1.6}, "emptiest_Al_site_before_it_was_emptied": {"neighbours_A": {"Sc": [2.89, 2.89, 2.89, 2.89], "Al": [2.89, 2.89, 2.89, 2.89, 2.89, 2.89, 2.89, 2.89]}, "next_atom_beyond_those_A": 4.09, "Voronoi_volume_A3": 17.1}, "nearest_atom_to_that_site_now_A": 2.85, "Si_to_that_A": 5.79, "over_the_lowest_form_eV": {"r²SCAN": 0.16}}, {"form": "C", "Si": {"neighbours_A": {"Sc": [2.81, 2.83, 2.83, 2.83], "Al": [2.89, 2.9, 2.9, 2.91, 2.91, 2.91, 2.91, 2.92]}, "next_atom_beyond_those_A": 4.08, "Voronoi_volume_A3": 16.9, "from_the_nearest_Al_site_A": 0.0, "Bader_charge_e": -1.6}, "emptiest_Al_site_before_it_was_emptied": {"neighbours_A": {"Sc": [2.89, 2.89, 2.89, 2.89], "Al": [2.89, 2.89, 2.89, 2.89, 2.89, 2.89, 2.89, 2.89]}, "next_atom_beyond_those_A": 4.09, "Voronoi_volume_A3": 17.1}, "nearest_atom_to_that_site_now_A": 2.85, "Si_to_that_A": 5.0, "over_the_lowest_form_eV": {"r²SCAN": 0.16}}], "main_hops": [{"hop": 1, "between_forms": ["A", "A"], "atoms_that_move_A": [["Si", 2.87]], "Si_at_the_top": {"neighbours_A": {"Al": [2.47, 2.47, 2.85, 2.86], "Sc": [2.72, 2.72]}, "next_atom_beyond_those_A": 3.57, "Voronoi_volume_A3": 20.9, "Bader_charge_e": -1.7}, "top_over_its_two_ends_eV": {"r²SCAN": [1.04, 1.04]}, "top_over_the_lowest_form_eV": {"r²SCAN": 1.04}}, {"hop": 2, "between_forms": ["A", "C"], "atoms_that_move_A": [["Al", 2.82]], "Al_at_the_top": {"neighbours_A": {"Al": [2.53, 2.54, 2.91, 2.96], "Sc": [2.78, 2.78]}, "next_atom_beyond_those_A": 3.43, "Voronoi_volume_A3": 21.6, "Bader_charge_e": -0.73}, "top_over_its_two_ends_eV": {"r²SCAN": [1.05, 0.89]}, "top_over_the_lowest_form_eV": {"r²SCAN": 1.05}}, {"hop": 3, "between_forms": ["C", "B"], "atoms_that_move_A": [["Al", 2.81]], "Al_at_the_top": {"neighbours_A": {"Al": [2.54, 2.55, 2.97, 2.98], "Sc": [2.77, 2.81]}, "next_atom_beyond_those_A": 3.39, "Voronoi_volume_A3": 21.7, "Bader_charge_e": -0.7}, "top_over_its_two_ends_eV": {"r²SCAN": [1.01, 1.01]}, "top_over_the_lowest_form_eV": {"r²SCAN": 1.17}}], "lowest_route_in_any_direction": {"hops_in_a_repeat": 8, "repeat_A": 4.09, "highest_hop": 3, "migration_barrier_eV": {"r²SCAN": 1.17, "PBEsol": 1.06, "RPBE": 0.99}}}], "at_the_interface": [{"defect": "Si in place of Al, with one Al vacancy", "searched": {"PET-MAD": {"starts": 242, "forms": 292, "paths": 364}, "r²SCAN": {"forms": 27, "paths": 16, "further_tops_looked_at": 16}}, "forms": [{"form": "A", "Si": {"height_A": -1.14, "neighbours_A": {"Al": [2.57, 2.59, 2.63, 2.63, 3.13], "Sc": [2.66, 2.68, 2.94], "O": [3.07]}, "next_atom_beyond_those_A": 3.31, "Voronoi_volume_A3": 17.0, "from_the_nearest_Al_site_A": 0.45}, "emptiest_Al_site_before_it_was_emptied": {"height_A": -0.8, "neighbours_A": {"O": [1.89]}, "next_atom_beyond_those_A": 2.56, "Voronoi_volume_A3": 19.0}, "nearest_atom_to_that_site_now_A": 2.33, "Si_to_that_A": 5.48, "host_atoms_well_off_their_sites": 4, "over_the_lowest_form_eV": {"r²SCAN": 0.0}}, {"form": "B", "Si": {"height_A": -2.66, "neighbours_A": {"Al": [2.53, 2.74, 2.79, 2.84, 3.06, 3.11, 3.19, 3.24], "Sc": [2.82, 2.85, 3.23]}, "next_atom_beyond_those_A": 3.59, "Voronoi_volume_A3": 18.8, "from_the_nearest_Al_site_A": 0.25}, "emptiest_Al_site_before_it_was_emptied": {"height_A": -0.8, "neighbours_A": {"O": [1.89]}, "next_atom_beyond_those_A": 2.56, "Voronoi_volume_A3": 19.0}, "nearest_atom_to_that_site_now_A": 2.2, "Si_to_that_A": 4.22, "over_the_lowest_form_eV": {"r²SCAN": 1.0}}, {"form": "C", "Si": {"height_A": -1.56, "neighbours_A": {"Al": [2.49, 2.56, 2.67, 2.67, 2.78], "Sc": [2.98]}, "next_atom_beyond_those_A": 3.42, "Voronoi_volume_A3": 22.9, "from_the_nearest_Al_site_A": 1.69}, "emptiest_Al_site_before_it_was_emptied": {"height_A": -0.8, "neighbours_A": {"O": [1.89]}, "next_atom_beyond_those_A": 2.56, "Voronoi_volume_A3": 19.0}, "nearest_atom_to_that_site_now_A": 2.25, "Si_to_that_A": 2.79, "over_the_lowest_form_eV": {"r²SCAN": 1.84}}], "main_hops": [{"hop": 1, "between_forms": ["one that isn't listed", "one that isn't listed"], "atoms_that_move_A": [["Al", 1.48]], "Al_at_the_top": {"height_A": -1.81, "neighbours_A": {"Si": [2.48], "Al": [2.59, 2.68, 2.72]}, "next_atom_beyond_those_A": 3.05, "Voronoi_volume_A3": 21.0}, "top_over_the_lowest_form_eV": {"r²SCAN": 2.45}}, {"hop": 2, "between_forms": ["one that isn't listed", "one that isn't listed"], "atoms_that_move_A": [["Si", 1.92], ["Al", 1.36], ["Al", 0.8]], "Si_at_the_top": {"height_A": -2.65, "neighbours_A": {"Al": [2.42, 2.44, 2.45]}, "next_atom_beyond_those_A": 2.83, "Voronoi_volume_A3": 19.2}, "top_over_the_lowest_form_eV": {"r²SCAN": 2.49}}, {"hop": 3, "between_forms": ["one that isn't listed", "one that isn't listed"], "atoms_that_move_A": [["Si", 1.93], ["Al", 1.91]], "Si_at_the_top": {"height_A": -2.13, "neighbours_A": {"Al": [2.36, 2.41, 2.43]}, "next_atom_beyond_those_A": 3.12, "Voronoi_volume_A3": 22.2}, "top_over_the_lowest_form_eV": {"r²SCAN": 2.52}}, {"hop": 4, "between_forms": ["B", "C"], "atoms_that_move_A": [["Al", 3.12], ["Si", 1.93]], "Si_at_the_top": {"height_A": -1.38, "neighbours_A": {"Al": [2.39, 2.51, 2.56, 2.59, 2.78]}, "next_atom_beyond_those_A": 3.2, "Voronoi_volume_A3": 21.2}, "top_over_its_two_ends_eV": {"r²SCAN": [1.58, 0.74]}, "top_over_the_lowest_form_eV": {"r²SCAN": 2.58}}], "lowest_route_along_[10-1]": {"hops_in_a_repeat": 26, "repeat_A": {"[10-1]": 8.67, "[-12-1]": 5.01}, "highest_hop": 4, "migration_barrier_eV": {"r²SCAN": 2.58, "PBEsol": 2.74, "RPBE": 2.53}}, "lowest_route_along_[-12-1]": {"hops_in_a_repeat": 26, "repeat_A": {"[10-1]": 8.67, "[-12-1]": 5.01}, "highest_hop": 4, "migration_barrier_eV": {"r²SCAN": 2.58, "PBEsol": 2.74, "RPBE": 2.53}}}], "result": {"in the perfect crystal": {"migration_barrier_eV": {"r²SCAN": 1.17, "PBEsol": 1.06, "RPBE": 0.99}}, "along [10-1]": {"migration_barrier_eV": {"r²SCAN": 2.58, "PBEsol": 2.74, "RPBE": 2.53}}, "along [-12-1]": {"migration_barrier_eV": {"r²SCAN": 2.58, "PBEsol": 2.74, "RPBE": 2.53}}, "segregation_energy_eV_negative_if_bound": {"r²SCAN": -2.58, "PBEsol": -2.31, "RPBE": -2.53}, "easiest_top_over_the_lowest_state_in_the_perfect_crystal_eV": {"r²SCAN": -0.01, "PBEsol": 0.43, "RPBE": -0.01}, "easiest_direction_less_the_perfect_crystal_eV": {"r²SCAN": 1.41, "PBEsol": 1.68, "RPBE": 1.54}, "agreement": "The methods agree on the sign. In r²SCAN, PBEsol and RPBE the migration barrier is higher along the interface. They span 0.27 eV, or 16% of the largest.", "with_the_segregation_energy_counted": {"about": "That difference plus the segregation energy is the change in the activation energy of the flux that this defect carries, while it's dilute and in equilibrium with the perfect crystal. A strongly bound one soon fills its sites, and then gains less. Another defect may carry more.", "easiest_direction_less_the_perfect_crystal_eV": {"r²SCAN": -1.17, "PBEsol": -0.63, "RPBE": -1.0}, "agreement": "The methods agree on the sign. In r²SCAN, PBEsol and RPBE that flux has a lower activation energy along the interface. They span 0.54 eV, or 46% of the largest."}, "log10_rates": {"about": "The common logarithm of (kT/h) exp(−E/kT), per second, with that migration barrier as E. The prefactor is assumed, and entropies and correlation are left out, so it may be off by a few powers of ten. It's for a defect that is already there.", "at_100_C": {"easiest direction": {"r²SCAN": -22.0, "PBEsol": -24.1, "RPBE": -21.3, "spread": 2.8}, "perfect crystal": {"r²SCAN": -2.9, "PBEsol": -1.4, "RPBE": -0.5, "spread": 2.4}}, "at_400_C": {"easiest direction": {"r²SCAN": -6.2, "PBEsol": -7.4, "RPBE": -5.8, "spread": 1.6}, "perfect crystal": {"r²SCAN": 4.4, "PBEsol": 5.2, "RPBE": 5.7, "spread": 1.3}}}}, "structures": {"of": "Si in place of Al, with one Al vacancy, at the interface, relaxed in r²SCAN", "cell_A": [[8.6688, 5.0049, 0.0], [-8.6688, 5.0049, 0.0], [-0.9895, 0.6145, 26.0755]], "interface_at_z_A": 13.04, "symbols": "Sc Sc Sc Si Si Si Si O O O O O O O O Al Al Al Al Al Al Al Al Al Sc Sc Sc Sc Sc Sc Sc Sc Sc Sc Sc Sc Sc Sc Sc O O O O O O O O Si Si Si Si O O O O O O O O Si Si Si Si O O O O O O O O Si Si Si Si O O O O O O O O Si Si Si Si O O O O O O O O Sc Sc Al Al Al Al Al Al Al Al Al Al Al Al Al Al Al Al Al Al Al Al Al Al Al Al Al Al Al Al Al Al Al Al Al Al Al Al Al Al Al Al Al Al Al Al Al Al Al Al Al Si", "lowest_form_A": [[6.62, 5.9, 24.07], [3.77, 0.8, 24.43], [0.77, 5.94, 24.16], [2.35, 1.06, 21.57], [6.81, -1.49, 21.54], [7.24, 3.11, 21.75], [2.38, 6.01, 21.69], [2.1, 2.58, 21.96], [6.52, -0.01, 22.06], [7.32, 4.43, 22.68], [1.9, 7.37, 22.42], [2.56, 5.07, 23.05], [7.75, 2.05, 22.97], [7.21, -2.46, 22.8], [2.21, 0.18, 22.99], [-0.45, 3.31, 24.2], [0.95, 0.93, 24.43], [4.86, -1.76, 24.42], [5.02, 3.24, 24.4], [6.53, 0.67, 23.71], [2.22, 3.28, 23.62], [2.31, 8.43, 23.85], [3.84, 5.72, 24.38], [-0.73, 8.46, 24.28], [1.83, 8.5, 0.44], [7.6, -1.4, 0.4], [4.69, 3.52, 0.65], [4.72, 6.87, 2.91], [1.84, 1.9, 2.88], [7.62, 1.91, 2.88], [7.63, 5.24, 5.26], [4.74, 0.22, 5.26], [1.85, 5.25, 5.26], [1.86, 8.55, 7.59], [7.62, -1.41, 7.61], [4.75, 3.57, 7.66], [4.73, 6.95, 10.07], [1.9, 1.92, 9.86], [7.64, 1.93, 9.89], [3.72, 2.96, 13.6], [-0.48, 5.19, 13.7], [-0.48, -0.57, 13.56], [4.14, -2.14, 13.27], [0.88, 2.95, 13.45], [5.64, 1.11, 13.37], [6.35, 6.5, 13.6], [1.5, 7.77, 14.06], [0.37, 4.13, 14.49], [4.74, 2.04, 14.39], [5.02, 6.96, 14.36], [0.58, 8.9, 14.72], [3.91, 0.92, 15.24], [8.12, -1.71, 15.54], [8.33, 3.25, 15.88], [4.04, 5.83, 14.99], [1.63, 4.79, 15.24], [5.75, 2.88, 15.31], [5.47, -2.08, 15.59], [1.36, 0.19, 15.34], [2.68, 0.58, 16.21], [6.78, -1.71, 16.44], [6.82, 3.31, 16.43], [2.87, 5.43, 16.04], [2.39, 1.84, 17.18], [6.5, -0.24, 17.02], [6.42, 4.8, 16.91], [2.38, 6.74, 16.86], [3.36, 4.31, 17.13], [6.81, 2.31, 17.68], [7.07, -2.77, 17.63], [3.09, -0.71, 17.08], [2.84, 3.11, 18.09], [6.9, 0.79, 18.2], [6.94, 5.72, 18.14], [2.78, 7.94, 17.87], [4.04, 2.68, 19.11], [-0.3, 5.42, 18.73], [-0.32, 10.1, 18.61], [4.11, 7.5, 18.67], [1.56, 3.58, 18.95], [5.8, 0.7, 19.38], [5.89, 5.7, 19.38], [1.59, 8.25, 18.92], [0.46, 4.43, 19.76], [4.89, 1.77, 20.16], [4.82, 6.78, 19.92], [0.56, 9.25, 19.67], [3.87, 0.89, 21.05], [-0.63, 3.47, 20.47], [-0.37, 8.27, 20.55], [3.71, 6.01, 20.81], [1.15, 5.38, 20.87], [5.81, 2.73, 21.11], [5.5, -2.12, 20.84], [1.33, 0.36, 20.54], [4.57, -0.3, 12.36], [8.14, -3.57, 12.84], [3.27, 1.03, 0.58], [4.72, -1.44, 0.64], [0.36, 1.08, 0.51], [0.38, 6.06, 0.5], [1.85, 3.61, 0.5], [6.15, 1.08, 0.62], [6.2, 6.04, 0.58], [7.57, 3.58, 0.48], [3.33, 6.04, 0.43], [6.18, -0.63, 2.9], [7.62, -3.1, 2.87], [3.27, -0.62, 2.9], [3.26, 4.4, 2.9], [4.73, 1.88, 2.94], [0.38, 4.4, 2.86], [0.39, 9.41, 2.87], [1.84, 6.9, 2.87], [6.17, 4.4, 2.94], [0.4, 2.75, 5.25], [1.85, 0.23, 5.24], [6.18, -2.27, 5.26], [6.18, 2.73, 5.27], [7.62, 0.24, 5.25], [3.3, 2.74, 5.26], [3.3, 7.72, 5.26], [4.74, 5.23, 5.29], [0.41, 7.74, 5.23], [3.32, 1.06, 7.58], [4.75, -1.47, 7.6], [0.39, 1.09, 7.6], [0.4, 6.07, 7.6], [1.85, 3.62, 7.63], [6.16, 1.06, 7.62], [6.19, 6.07, 7.68], [7.63, 3.6, 7.6], [3.3, 6.06, 7.7], [6.28, -0.61, 10.14], [3.33, -0.6, 9.86], [3.31, 4.39, 10.22], [4.78, 1.87, 9.98], [0.44, 4.44, 10.02], [0.45, 9.47, 9.91], [1.84, 6.84, 10.15], [7.65, -3.06, 9.98], [2.44, 7.8, 12.58], [6.2, 4.46, 10.19], [-1.42, 5.94, 12.48], [2.41, 2.76, 12.47], [-0.56, 8.43, 12.07], [1.98, 0.22, 11.9]], "top_of_the_easiest_route_A": [[6.62, 5.9, 24.07], [3.77, 0.8, 24.43], [0.77, 5.94, 24.16], [2.35, 1.06, 21.57], [6.81, -1.49, 21.54], [7.24, 3.11, 21.75], [2.38, 6.01, 21.69], [2.1, 2.58, 21.96], [6.52, -0.01, 22.06], [7.32, 4.43, 22.68], [1.9, 7.37, 22.42], [2.56, 5.07, 23.05], [7.75, 2.05, 22.97], [7.21, -2.46, 22.8], [2.21, 0.18, 22.99], [-0.45, 3.31, 24.2], [0.95, 0.93, 24.43], [4.86, -1.76, 24.42], [5.02, 3.24, 24.4], [6.53, 0.67, 23.71], [2.22, 3.28, 23.62], [2.31, 8.43, 23.85], [3.84, 5.72, 24.38], [-0.73, 8.46, 24.28], [1.83, 8.48, 0.43], [7.6, -1.42, 0.39], [4.69, 3.49, 0.64], [4.71, 6.84, 2.89], [1.83, 1.86, 2.88], [7.61, 1.87, 2.86], [7.62, 5.19, 5.24], [4.72, 0.17, 5.25], [1.83, 5.19, 5.17], [1.85, 8.46, 7.59], [7.62, -1.48, 7.62], [4.69, 3.51, 7.64], [4.59, 6.76, 10.05], [1.87, 1.88, 9.88], [7.84, 1.72, 9.96], [3.23, 3.14, 13.9], [-0.61, 5.51, 14.07], [0.27, 0.24, 13.35], [4.03, -1.97, 13.55], [0.52, 3.19, 13.5], [5.3, 1.64, 13.31], [6.14, 6.48, 13.69], [1.1, 7.82, 13.82], [0.16, 4.26, 14.69], [4.34, 2.2, 14.5], [4.86, 6.98, 14.5], [0.45, 9.16, 14.55], [3.72, 0.81, 15.1], [7.91, -1.69, 15.61], [7.7, 3.66, 15.13], [3.85, 5.81, 15.01], [1.44, 4.79, 15.5], [5.24, 2.9, 15.63], [5.32, -2.22, 15.84], [1.32, -0.14, 15.7], [2.68, 0.49, 16.32], [6.65, -1.76, 16.61], [6.62, 3.38, 16.3], [2.74, 5.47, 16.14], [2.47, 1.87, 17.15], [6.37, -0.28, 17.16], [6.32, 4.77, 17.06], [2.32, 6.88, 16.85], [3.28, 4.43, 17.26], [7.16, 2.26, 17.33], [7.07, -2.81, 17.76], [3.28, -0.64, 17.29], [2.83, 3.13, 18.12], [6.99, 0.86, 18.12], [6.95, 5.67, 18.24], [2.84, 7.96, 17.94], [4.06, 2.77, 19.11], [-0.23, 5.39, 18.65], [-0.28, 10.03, 18.6], [4.14, 7.35, 18.67], [1.52, 3.48, 18.99], [5.95, 0.98, 19.34], [5.97, 5.65, 19.54], [1.67, 8.25, 19.01], [0.46, 4.42, 19.75], [4.89, 1.86, 20.17], [4.85, 6.73, 19.97], [0.58, 9.23, 19.7], [3.86, 0.9, 20.97], [-0.64, 3.49, 20.47], [-0.39, 8.24, 20.53], [3.74, 5.98, 20.87], [1.18, 5.39, 20.83], [5.76, 2.79, 21.19], [5.49, -2.1, 20.83], [1.3, 0.36, 20.58], [4.48, -0.15, 12.5], [7.79, -3.18, 12.75], [3.26, 1.0, 0.58], [4.71, -1.47, 0.62], [0.35, 1.06, 0.5], [0.37, 6.04, 0.48], [1.85, 3.58, 0.48], [6.14, 1.06, 0.61], [6.19, 6.02, 0.56], [7.56, 3.56, 0.47], [3.33, 6.02, 0.42], [6.16, -0.67, 2.88], [7.61, -3.13, 2.86], [3.26, -0.65, 2.87], [3.25, 4.37, 2.86], [4.72, 1.85, 2.93], [0.37, 4.36, 2.83], [0.38, 9.38, 2.84], [1.82, 6.86, 2.84], [6.18, 4.36, 2.9], [0.38, 2.68, 5.23], [1.83, 0.17, 5.23], [6.16, -2.33, 5.26], [6.19, 2.67, 5.28], [7.59, 0.14, 5.18], [3.28, 2.68, 5.25], [3.27, 7.71, 5.21], [4.75, 5.13, 5.2], [0.4, 7.72, 5.18], [3.29, 1.0, 7.59], [4.74, -1.46, 7.67], [0.38, 0.99, 7.6], [0.23, 6.08, 7.37], [1.82, 3.55, 7.56], [6.16, 1.0, 7.63], [6.18, 6.0, 7.63], [7.6, 3.53, 7.65], [3.49, 6.08, 7.38], [6.17, -0.76, 10.16], [7.56, -3.3, 9.88], [3.21, -0.75, 9.99], [1.93, 5.82, 9.29], [4.76, 1.72, 9.93], [0.16, 4.05, 10.36], [0.37, 9.36, 9.96], [6.21, 4.28, 10.08], [0.03, 6.57, 12.84], [2.52, 7.86, 12.54], [6.29, 2.4, 12.03], [2.09, 3.16, 12.55], [1.7, 0.35, 12.09], [2.1, 5.55, 11.66]]}, "run_times": ["search for forms and paths on the learned potential PET-MAD, 2 runs (147 atoms): 81 to 6,263 s each on 16 vCPUs (AMD EPYC 9755, Intel Xeon).", "r²SCAN relaxations of forms, paths and saddles in the DFT code, 55 runs (107 to 147 atoms): 109 to 1,659 s each on 8 vCPUs (AMD EPYC, AMD EPYC 9755, Intel Xeon).", "search for forms and paths on the learned potential PET-MAD, 17 runs (107 to 147 atoms): 3 to 1,969 s each on 8 vCPUs (AMD EPYC, AMD EPYC 9755, Intel Xeon).", "r²SCAN relaxations of forms, paths and saddles in the DFT code, 3 runs (147 atoms): 15 to 34 s each on one H100.", "force constants on the learned potential PET-MAD, from which DFT's optimiser starts, 2 runs (147 atoms): 67 to 77 s each on 8 vCPUs (AMD EPYC 9755).", "r²SCAN single point, with a search for lower electronic states, in the DFT code, 7 runs (147 atoms): 34 to 51 s each on one H100.", "PBEsol stresses of the perfect crystal, for its lattice, in the DFT code (4 atoms): 5 s on 16 vCPUs (AMD EPYC).", "PBEsol single point, with a search for lower electronic states, in the DFT code, 3 runs (147 atoms): 18 to 29 s each on one H100.", "RPBE stresses of the perfect crystal, for its lattice, in the DFT code (4 atoms): 5 s on 16 vCPUs (AMD EPYC).", "RPBE single point, with a search for lower electronic states, in the DFT code, 3 runs (147 atoms): 20 to 21 s each on one H100.", "r²SCAN single point, with a search for lower electronic states, in the DFT code (148 atoms): 692 s on 16 vCPUs (AMD EPYC).", "PBEsol single point, with a search for lower electronic states, in the DFT code (148 atoms): 256 s on 16 vCPUs (AMD EPYC).", "RPBE single point, with a search for lower electronic states, in the DFT code (148 atoms): 283 s on 16 vCPUs (AMD EPYC).", "r²SCAN single point, with a search for lower electronic states, in the DFT code, 7 runs (107 to 108 atoms): 291 to 801 s each on 8 vCPUs (AMD EPYC, Intel Xeon).", "PBEsol single point, with a search for lower electronic states, in the DFT code, 3 runs (107 to 108 atoms): 150 to 266 s each on 8 vCPUs (AMD EPYC, Intel Xeon).", "RPBE single point, with a search for lower electronic states, in the DFT code, 3 runs (107 to 108 atoms): 131 to 158 s each on 8 vCPUs (AMD EPYC, Intel Xeon)."]}